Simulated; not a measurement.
{"series": "Pairs of O on a site of F with a defect on a site of Ca in fluorite-type CaF2, at the charge 0", "what_changes": "the partner", "about": "These values are gathered from the members' own records, and the series may have further members that aren't given here. A pair of members is compared in the methods that have both. The methods disagree on it if two put it in opposite orders, each by more than any stated margin, and it's otherwise too close to tell if one is within that margin. Signs are counted likewise. A percentage is null where the mean size is within the margin. Agreement between methods doesn't show that they're right.", "quantities": [{"quantity": "the relaxation volume, in Å³", "methods_and_checks": ["Plane-wave PAW DFT, from supercells' stresses, with each method on its own lattice. Against measurements, and as a share of their mean size, HSE06 missed the volumes of 12 dopants in Si, Ge, GaAs and diamond by 20% on average, the pressure shifts of 16 levels in Si, Ge, GaAs and InP by 19%, and the traceless dipoles of 6 defects in Si and diamond by 26%, with every clear sign right. Most of those levels' shifts are largely the band's own. No other host was checked, and so no oxide or nitride."], "members": [{"member": "La on a site of Ca", "HSE06": 10.4, "DD-r²SCAN": 11.0, "r²SCAN": 10.9}, {"member": "Y on a site of Ca", "HSE06": 0.0, "DD-r²SCAN": 0.5, "r²SCAN": 0.7}], "agreement": {"margin": 0.7, "all methods": {"on_each_member's_sign": {"agree": 1, "disagree": 0, "too_close_to_tell": 1}, "on_each_pair's_order": {"agree": 1, "disagree": 0}}, "DD-r²SCAN against HSE06": {"on_each_member's_sign": {"agree": 1, "disagree": 0, "too_close_to_tell": 1}, "on_each_pair's_order": {"agree": 1, "disagree": 0}, "mean_difference": 0.55, "mean_absolute_difference_as_percent_of_the_mean_size": 10.6, "mean_absolute_difference_in_changes_between_members_as_percent_of_their_mean_size": 1.0}, "r²SCAN against HSE06": {"on_each_member's_sign": {"agree": 1, "disagree": 0, "too_close_to_tell": 1}, "on_each_pair's_order": {"agree": 1, "disagree": 0}, "mean_difference": 0.6, "mean_absolute_difference_as_percent_of_the_mean_size": 11.5, "mean_absolute_difference_in_changes_between_members_as_percent_of_their_mean_size": 1.9}}}]}